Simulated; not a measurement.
{"formula": "Ra2SrTi3O9", "space_group": "Cmm2", "property": "band gap", "method": {"name": "HSE06, without phonons or spin–orbit coupling, but for the values that name the coupling", "program": "dft", "known_error": "In our tests on 25 oxides of early transition metals to which it gave 2 to 4 eV, HSE06 missed the measured gap, mostly an edge of absorption, by 0.4 eV on average, and was usually too wide."}, "notes": ["The change that spin–orbit coupling makes to the gap is from HSE06 made self-consistent with it.", "Coordinates of k are in the reciprocal axes of the conventional cell.", "The remaining notes are on the crystal's structure and ground state.", "Nearly all the compounds of Ra from which the hull is built are copies of like elements' compounds, so a missing competing phase is likelier than usual."], "values": {"band_gap_eV": 3.35, "gap_type": "indirect", "valence_top_at": "zone-boundary point k = (0, 1, 0.5)", "conduction_bottom_at": "Γ", "least_direct_gap_eV": 3.56, "least_direct_gap_at": "Γ", "band_gap_with_spin_orbit_eV": 3.36, "least_direct_gap_with_spin_orbit_eV": 3.49}, "structure": {"cell": {"a": 5.621, "b": 16.806, "c": 4.193}, "sites": [["Ra", "4e", 0, 0.3324, 0], ["Sr", "2a", 0, 0, 0.0282], ["Ti", "2b", 0, 0.5, 0.522], ["Ti", "4e", 0, 0.1634, 0.5229], ["O", "2b", 0, 0.5, 0.9516], ["O", "4c", 0.25, 0.25, 0.483], ["O", "4e", 0, 0.1598, 0.9532], ["O", "8f", 0.2462, 0.0811, 0.4691]], "relaxed_in": "r²SCAN", "starting_structure": "a guess, made by putting other elements into another crystal's structure, with its cell estimated from like compounds, by learned potentials and a fit to DFT's volumes"}, "ground_state": {"method": "r²SCAN", "program": "dft", "energy_above_hull_meV_per_atom": 17, "band_gap_eV": 2.25, "band_gap_with_spin_orbit_eV": 2.25, "magnetic_order": "none"}, "run_times": {"this_property": ["HSE06 single point with band energies (15 atoms, 48 k-points, bands at 2 k-points): 29 s on 16 vCPUs (Intel Xeon).", "HSE06 single point (15 atoms, 18 k-points): 20 s on 16 vCPUs (Intel Xeon).", "HSE06+SOC single point (15 atoms, 18 k-points): 3.4 min on 32 vCPUs (Intel Xeon).", "Together these used 2.0 vCPU-hours."]}}